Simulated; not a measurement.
{"series": "added HX (8.7 per nm², or 2/3 for each (1×1) cell of the unreconstructed face), on hydroxylated MgO(111), with 13.1 bridging OH per nm²", "what_changes": "the halogen X", "about": "These values are gathered from the members' own records, and the series may have further members that aren't given here. A pair of members is compared in the methods that have both. The methods disagree on it if two put it in opposite orders, each by more than any stated margin, and it's otherwise too close to tell if one is within that margin. Signs are counted likewise. A percentage is null where the mean size is within the margin. Agreement between methods doesn't show that they're right.", "quantities": [{"quantity": "the mean energy of HX(g) → HX(surface, split or whole), in eV", "methods_and_checks": ["r²SCAN+rVV10, on the lowest structures that a search on learned potentials and DFT's relaxations found. A mean or a change counts from the starting surface. RPBE, rev-vdW-DF2 and HSE06 are single points on the r²SCAN+rVV10 structures and lattice, and of those only rev-vdW-DF2 has dispersion. The cell keeps the untreated lattice, so a modified layer can be strained. Energies have no zero-point, thermal or spin–orbit terms, and none is a barrier. These values haven't been checked against measurements."], "members": [{"member": "F", "note": "Back bonds broken in the cell: 24 (24 of them to the starting surface's bridging OH, NHₓ or F). Added atoms that lie beneath a neighbour, other than H on N, O or a halogen: 0. Still whole: 0 of the 8 HF. Formed, and still on the surface: 8 H₂O.", "r²SCAN+rVV10": -1.48, "RPBE": -1.29, "rev-vdW-DF2": -1.43, "HSE06": -1.37}, {"member": "Cl", "note": "Back bonds broken in the cell: 15 (9 of them to the starting surface's bridging OH, NHₓ or F). Added atoms that lie beneath a neighbour, other than H on N, O or a halogen: 1. Atoms other than H, N, O, S and halogens that lie over 1.2 Å from the starting places that they best match: 2 Mg (up to 5.1 Å; 2 lifted by over 1.5 Å, and at most 4.1). Still whole: 0 of the 8 HCl. New bonds among the surface's own atoms: 1 Mg–O. New bonds to the starting surface's terminal groups aren't counted, though those can take part. Formed, and still on the surface: 4 H₂O (4 bonded to an atom of the surface) and 1 H₃O⁺.", "r²SCAN+rVV10": -0.82, "RPBE": -0.38, "rev-vdW-DF2": -0.75, "HSE06": -0.6}], "agreement": {"margin": 0.03, "all methods": {"on_each_member's_sign": {"agree": 2, "disagree": 0}, "on_each_pair's_order": {"agree": 1, "disagree": 0}}, "RPBE against r²SCAN+rVV10": {"on_each_member's_sign": {"agree": 2, "disagree": 0}, "on_each_pair's_order": {"agree": 1, "disagree": 0}, "mean_difference": 0.315, "mean_absolute_difference_as_percent_of_the_mean_size": 27.4, "mean_absolute_difference_in_changes_between_members_as_percent_of_their_mean_size": 37.9}, "rev-vdW-DF2 against r²SCAN+rVV10": {"on_each_member's_sign": {"agree": 2, "disagree": 0}, "on_each_pair's_order": {"agree": 1, "disagree": 0}, "mean_difference": 0.06, "mean_absolute_difference_as_percent_of_the_mean_size": 5.2, "mean_absolute_difference_in_changes_between_members_as_percent_of_their_mean_size": 3.0}, "HSE06 against r²SCAN+rVV10": {"on_each_member's_sign": {"agree": 2, "disagree": 0}, "on_each_pair's_order": {"agree": 1, "disagree": 0}, "mean_difference": 0.165, "mean_absolute_difference_as_percent_of_the_mean_size": 14.3, "mean_absolute_difference_in_changes_between_members_as_percent_of_their_mean_size": 16.7}}}, {"quantity": "the rise of the vacuum level over the slab's inside, in eV", "methods_and_checks": ["r²SCAN+rVV10, on the lowest structures that a search on learned potentials and DFT's relaxations found. A mean or a change counts from the starting surface. RPBE, rev-vdW-DF2 and HSE06 are single points on the r²SCAN+rVV10 structures and lattice, and of those only rev-vdW-DF2 has dispersion. The cell keeps the untreated lattice, so a modified layer can be strained. Energies have no zero-point, thermal or spin–orbit terms, and none is a barrier. These values haven't been checked against measurements. A rebuilt layer's shift of levels depends on the structure that its search ended in, which all the methods share. In 76 such layers a second search moved it by a mean 22% (0.24 eV) in r²SCAN+rVV10, and by up to 2 eV, with a change of sign. It moved 78 plain overlayers' shifts by a mean 4%, and seven of those by 0.05 to 0.5 eV."], "members": [{"member": "F", "r²SCAN+rVV10": 3.33, "RPBE": 3.19, "rev-vdW-DF2": 3.21, "HSE06": 3.46}, {"member": "Cl", "r²SCAN+rVV10": 4.11, "RPBE": 3.99, "rev-vdW-DF2": 3.95, "HSE06": 4.22}], "agreement": {"margin": 0.03, "all methods": {"on_each_member's_sign": {"agree": 2, "disagree": 0}, "on_each_pair's_order": {"agree": 1, "disagree": 0}}, "RPBE against r²SCAN+rVV10": {"on_each_member's_sign": {"agree": 2, "disagree": 0}, "on_each_pair's_order": {"agree": 1, "disagree": 0}, "mean_difference": -0.13, "mean_absolute_difference_as_percent_of_the_mean_size": 3.5, "mean_absolute_difference_in_changes_between_members_as_percent_of_their_mean_size": 2.6}, "rev-vdW-DF2 against r²SCAN+rVV10": {"on_each_member's_sign": {"agree": 2, "disagree": 0}, "on_each_pair's_order": {"agree": 1, "disagree": 0}, "mean_difference": -0.14, "mean_absolute_difference_as_percent_of_the_mean_size": 3.8, "mean_absolute_difference_in_changes_between_members_as_percent_of_their_mean_size": 5.1}, "HSE06 against r²SCAN+rVV10": {"on_each_member's_sign": {"agree": 2, "disagree": 0}, "on_each_pair's_order": {"agree": 1, "disagree": 0}, "mean_difference": 0.12, "mean_absolute_difference_as_percent_of_the_mean_size": 3.2, "mean_absolute_difference_in_changes_between_members_as_percent_of_their_mean_size": 2.6}}}, {"quantity": "the energy to take off MgX₂(g), in eV", "methods_and_checks": ["r²SCAN+rVV10. Each value is one local removal from the lowest structure that a search found, with ligands from within 5 Å. What stays behind was only relaxed, so a value is an upper bound, and can jump by several eV between members with the atom that was within reach and how well its hole heals. All the methods share those structures, so their agreement doesn't make such a jump a trend in etching. None has been checked against a measurement. RPBE, rev-vdW-DF2 and HSE06 are single points on the r²SCAN+rVV10 structures and lattice, and of those only rev-vdW-DF2 has dispersion. The cell keeps the untreated lattice, so a modified layer can be strained. Energies have no zero-point, thermal or spin–orbit terms, and none is a barrier."], "members": [{"member": "F", "note": "Bonds cut: 4 Mg–O and 4 Mg–F. It had 2 of its 2 ligands already.", "r²SCAN+rVV10": 7.39, "RPBE": 5.35, "rev-vdW-DF2": 6.59, "HSE06": 6.56}, {"member": "Cl", "note": "Bonds cut: 1 Mg–Cl and 1 Mg–O. It had 2 of its 2 ligands already.", "r²SCAN+rVV10": 2.71, "RPBE": 1.2, "rev-vdW-DF2": 2.43, "HSE06": 1.93}], "agreement": {"margin": 0.03, "all methods": {"on_each_member's_sign": {"agree": 2, "disagree": 0}, "on_each_pair's_order": {"agree": 1, "disagree": 0}}, "RPBE against r²SCAN+rVV10": {"on_each_member's_sign": {"agree": 2, "disagree": 0}, "on_each_pair's_order": {"agree": 1, "disagree": 0}, "mean_difference": -1.77, "mean_absolute_difference_as_percent_of_the_mean_size": 35.1, "mean_absolute_difference_in_changes_between_members_as_percent_of_their_mean_size": 11.3}, "rev-vdW-DF2 against r²SCAN+rVV10": {"on_each_member's_sign": {"agree": 2, "disagree": 0}, "on_each_pair's_order": {"agree": 1, "disagree": 0}, "mean_difference": -0.54, "mean_absolute_difference_as_percent_of_the_mean_size": 10.7, "mean_absolute_difference_in_changes_between_members_as_percent_of_their_mean_size": 11.1}, "HSE06 against r²SCAN+rVV10": {"on_each_member's_sign": {"agree": 2, "disagree": 0}, "on_each_pair's_order": {"agree": 1, "disagree": 0}, "mean_difference": -0.805, "mean_absolute_difference_as_percent_of_the_mean_size": 15.9, "mean_absolute_difference_in_changes_between_members_as_percent_of_their_mean_size": 1.1}}}, {"quantity": "the energy to take off H₂O(g), in eV", "methods_and_checks": ["r²SCAN+rVV10. Each value is one local removal from the lowest structure that a search found, with ligands from within 5 Å. What stays behind was only relaxed, so a value is an upper bound, and can jump by several eV between members with the atom that was within reach and how well its hole heals. All the methods share those structures, so their agreement doesn't make such a jump a trend in etching. None has been checked against a measurement. RPBE, rev-vdW-DF2 and HSE06 are single points on the r²SCAN+rVV10 structures and lattice, and of those only rev-vdW-DF2 has dispersion. The cell keeps the untreated lattice, so a modified layer can be strained. Energies have no zero-point, thermal or spin–orbit terms, and none is a barrier."], "members": [{"member": "F", "note": "Bonds cut: none. It had 2 of its 2 ligands already.", "r²SCAN+rVV10": 1.0, "RPBE": 0.68, "rev-vdW-DF2": 0.99, "HSE06": 0.84}, {"member": "Cl", "note": "Bonds cut: 1 Mg–O. It had 2 of its 2 ligands already.", "r²SCAN+rVV10": 1.1, "RPBE": 0.48, "rev-vdW-DF2": 0.97, "HSE06": 0.82}], "agreement": {"margin": 0.03, "all methods": {"on_each_member's_sign": {"agree": 2, "disagree": 0}, "on_each_pair's_order": {"agree": 0, "disagree": 1}}, "RPBE against r²SCAN+rVV10": {"on_each_member's_sign": {"agree": 2, "disagree": 0}, "on_each_pair's_order": {"agree": 0, "disagree": 1}, "mean_difference": -0.47, "mean_absolute_difference_as_percent_of_the_mean_size": 44.8, "mean_absolute_difference_in_changes_between_members_as_percent_of_their_mean_size": 300.0}, "rev-vdW-DF2 against r²SCAN+rVV10": {"on_each_member's_sign": {"agree": 2, "disagree": 0}, "on_each_pair's_order": {"agree": 0, "disagree": 0, "too_close_to_tell": 1}, "mean_difference": -0.07, "mean_absolute_difference_as_percent_of_the_mean_size": 6.7, "mean_absolute_difference_in_changes_between_members_as_percent_of_their_mean_size": 120.0}, "HSE06 against r²SCAN+rVV10": {"on_each_member's_sign": {"agree": 2, "disagree": 0}, "on_each_pair's_order": {"agree": 0, "disagree": 0, "too_close_to_tell": 1}, "mean_difference": -0.22, "mean_absolute_difference_as_percent_of_the_mean_size": 21.0, "mean_absolute_difference_in_changes_between_members_as_percent_of_their_mean_size": 120.0}}}]}